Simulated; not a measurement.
{"formula": "Mg4ZrPt15", "space_group": "P4/mmm", "property": "plasma frequency and Fermi velocity", "method": {"name": "r²SCAN", "program": "The DFT code and BoltzTraP2 26.3.1", "known_error": "In our tests on 28 metals, its plasma frequencies missed the measured ones by 13% in the median and were mostly too high, most of all in the magnets Fe and FeSn, at 1.7 and 2.6 times the measured."}, "notes": ["BoltzTraP2 interpolated the bands from 3125 irreducible k-points. The sums over the Fermi surface are at 300 K, without spin–orbit coupling. The plasma frequency is Drude's, unscreened. All electrons are taken to have one mean free path λ, which isn't calculated. Correlations that make electrons heavier are left out."], "values": {"plasma_frequency_eV": 4.7, "rms_fermi_velocity_1e5_m_per_s": 3.99, "resistivity_times_mean_free_path_1e-16_ohm_m2": 10.1, "lowest_plasma_frequency_eV": 3.64, "highest_plasma_frequency_eV": 5.15, "resistivity_times_mean_free_path_along_best_axis_1e-16_ohm_m2": 8.35, "resistivity_times_mean_free_path_along_worst_axis_1e-16_ohm_m2": 17.1}, "structure": {"cell": {"a": 3.952, "c": 19.683}, "sites": [["Mg", "2g", 0, 0, 0.2037], ["Mg", "2g", 0, 0, 0.4005], ["Zr", "1a", 0, 0, 0], ["Pt", "1c", 0.5, 0.5, 0], ["Pt", "2e", 0, 0.5, 0.5], ["Pt", "2h", 0.5, 0.5, 0.2024], ["Pt", "2h", 0.5, 0.5, 0.401], ["Pt", "4i", 0, 0.5, 0.1026], ["Pt", "4i", 0, 0.5, 0.3018]], "relaxed_in": "r²SCAN", "starting_structure": "a guess, made by putting other elements into another crystal's structure, and relaxing or resizing it with learned potentials"}, "ground_state": {"method": "r²SCAN", "program": "dft", "energy_above_hull_meV_per_atom": 5, "magnetic_order": "none"}, "notes_on_the_results": {"notes": ["The plasma frequency is 5.15 eV in the ab plane and 3.64 along c, with a root mean square of 4.70. On their own k-mesh, these sums have 0.82 states per eV and atom at the Fermi level.", "The resistivity times λ is 8.35 × 10⁻¹⁶ Ω m² in the ab plane and 17.1 along c, with a harmonic mean of 10.1."]}, "run_times": {"this_property": ["r²SCAN single point with band energies, 18 runs (20 atoms, 144 k-points): from 15 s (bands at 44 k-points) to 2.2 min (bands at 320 k-points) on 16 vCPUs, summing to 17 min.", "BoltzTraP2, band interpolation and Boltzmann transport, 6 runs (20 atoms, 15 bands): from 6 s (200 irreducible k-points) to 85 s (3,125 irreducible k-points) on 4 vCPUs (Intel Xeon), summing to 2.2 min.", "Together these used 4.7 vCPU-hours."]}}